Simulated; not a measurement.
{"reaction": "ScBr3 + CH3 → ScBr2 + CH3Br", "what": "Abstraction in the gas: CH3 takes Br from Sc.", "about": "One reaction of two uncharged molecules in the gas. The first is a precursor for atomic layer or chemical vapour deposition, a fragment of one or the product of its earlier exchanges, and the other a co-reactant, etchant, by-product or radical that it may meet. Such reactions run where doses overlap, and are only analogues of those on a surface. The reaction was listed by rule, so the same pair may react faster in another way, and its molecules may never have been made. Each is taken as a monomer, though some, such as BH3 and many of Al's, dimerise. Formulas show which atoms are joined, and no multiple bonds.", "method": {"program": "PySCF 2.15.1, in Gaussian basis sets with density fitting. Elements beyond Kr have scalar-relativistic core potentials, and lighter ones no relativity.", "search": "The learned potential OrbMol-v2 searched each molecule's shapes, conformers and spins. It sought the path from random guesses with the bonds half made, and by drawing the free molecules together, and followed each saddle down on both sides. Isomers of one complex are taken to interconvert freely.", "structures": "The lowest few forms of each molecule and the lowest path's saddles were relaxed in ωB97X-D3(BJ), in def2-TZVP with def2-SVP on C and H. So were that path's intermediates, and the reactants' complex and the deepest one where the potential binds them by over 34 kJ/mol, in one whole spin. That functional also gave the harmonic vibrations (by finite differences), the dipoles, the Mayer bond orders and the Hirshfeld charges, whose free atoms are spherical, spin-restricted Hartree–Fock ones.", "energies": "Single points on those structures in def2-TZVPD, with no counterpoise correction. ωB97M-V is the main method, and each molecule has the spin that is lowest in it. Open shells are unrestricted, and so is a singlet saddle, pair's complex or molecule with a partly filled d shell, where ωB97X-D3(BJ) finds that lower. Those states were tested for stability only in that functional, from which the others start. The d⁰ molecules of Cr, Ru and Os were tested too, unless a doubt says otherwise, but are taken as open shells only where all four functionals prefer that by 8 kJ/mol or more, since exact exchange favours it. Other singlet molecules are restricted and untested. r²SCAN has no exact exchange, and usually puts barriers too low. Spin–orbit coupling is left out, but for the levels of free O, OH and halogen atoms, which are from separate first-order PBE0 runs in our DFT code.", "CCSD(T)": "On restricted Hartree–Fock orbitals with a frozen core, in def2-TZVPP, plus MP2's change on going to def2-QZVPP. It isn't extrapolated to a complete basis. Transition metals' outer s and p shells, and the d shells of Ga to Br and In to I, are correlated in these valence bases with no counterpoise correction, which overbinds their saddles and complexes (by up to 26 kJ/mol, or 39%, in a few tests in MP2).", "thermal_terms": "Ideal gases at 1 bar, of rigid rotors with unscaled harmonic vibrations, each in one conformer. The entropy of modes under about 100 cm⁻¹ is damped by Grimme's formula. All the methods share these terms.", "rates": "Transition-state theory from the free reactants over each saddle, with Eckart's tunnelling. That is in series with their meeting, as hard spheres 5 Å across, and with the products' parting, by detailed balance with such a meeting (or for a single product, with its falling apart at kT/h). They're forward rates, in the limit of high pressure, with any complex in a steady state. An error of 10 kJ/mol changes one eightfold at 300 °C. The shared entropies' error can be tenfold too, and isn't in the spread."}, "known_errors": ["Against measurements on small molecules, ωB97M-V missed three of our five marks. Its reaction enthalpies are off by 7 kJ/mol on average (8%) in 27 cases with no transition metal, which passed, and by 20 (24%) in 14 with one, which missed. Its 16 rates of abstraction are off threefold on average, which passed. Its 12 other rates are off twentyfold, and their changes between like cases by 106%, which missed. The worst are its only two of transition metals: Ti(NMe2)4 with NH3 is ten million times too slow, for no known reason, and Fe(CO)4 with H2, which changes spin, 20,000 times too fast. Its 20 activation energies are off by 7 kJ/mol (42%), which missed. In that order CCSD(T), which lacks that Ti case, is off by 6%, 16%, elevenfold, eightfold and 21%. Four more cases have no calculated rate. Nearly all the rates are of silanes and germanes, and none is of Mo, W, Ru, Rh or Ir, nor of an exchange between centres, a silylation, an addition to an oxo or a transfer of O.", "In 47 random cases with a rate, most of them small, a separate search from other random starts gave one over ten times higher in 1 (2%), by 300,000 times, and over ten times lower in 2.", "DFT refines only the potential's lowest saddle for a stage, unless that fails. "], "molecules": {"ScBr3": {"spin": "singlet", "reacting_bonds": ["Sc–Br 2.41 Å, order 1.12"], "charges_e": ["Sc +0.59"], "dipole_D": 0.01, "symmetry_number": 6}, "CH3": {"spin": "doublet", "dipole_D": 0.0, "symmetry_number": 6}, "ScBr2": {"spin": "doublet", "charges_e": ["Sc +0.60"], "dipole_D": 0.17, "symmetry_number": 2}, "CH3Br": {"spin": "singlet", "reacting_bonds": ["C–Br 1.93 Å, order 1.00"], "charges_e": ["C -0.10"], "dipole_D": 1.89, "symmetry_number": 3}}, "reaction_enthalpy_at_298_K_kJ_mol": {"ωB97M-V": 113.4, "PW6B95-D3(BJ)": 127.0, "PBE0-D3(BJ)": 132.6, "r²SCAN-D4": 172.1, "CCSD(T)": 154.4, "range": "58.7 kJ/mol, 42% of their mean size", "signs": "agree"}, "of_which_zero_point_kJ_mol": 17.2, "reaction_entropy_at_298_K_J_mol_K": 0.9, "ωB97M-V_reaction_free_energy_at_1_bar_kJ_mol": {"100 °C": 113.0, "200 °C": 113.0, "300 °C": 113.2, "400 °C": 113.5}, "paths": [{"whole_spin": "doublet", "tries": 240, "path": "The lowest found. A lower one may exist.", "stages": [{"saddle_between": "the reactants' complex and the products' complex, by descents in DFT", "imaginary_mode_cm-1": "493i", "enthalpy_over_the_free_reactants_at_298_K_kJ_mol": {"ωB97M-V": 73.1, "PW6B95-D3(BJ)": 55.2, "PBE0-D3(BJ)": 53.1, "r²SCAN-D4": 54.0, "CCSD(T)": 81.9, "range": "28.8 kJ/mol, 45% of their mean size", "signs": "agree"}, "of_which_zero_point_kJ_mol": 12.0, "entropy_at_298_K_J_mol_K": -120.5, "parting": ["Sc–Br 2.45 Å, order 0.97"], "forming": ["C–Br 2.26 Å, order 0.52"], "other_bonds_between_the_two": ["Sc–C 4.04 Å, order 0.17"], "charge_on_the_first_reactants_atoms_e": -0.07, "spin_on_them": 0.54, "structure_Å": "Sc 0.00 0.00 0.00; Br -0.22 2.33 -0.75; Br -1.29 -0.61 1.99; Br 1.52 -1.44 -1.27; C 1.21 3.85 0.12; H 0.94 3.87 1.18; H 2.19 3.43 -0.10; H 0.95 4.76 -0.43"}], "lowest_complexes_found": [{"what": "the reactants' complex", "enthalpy_over_the_free_reactants_at_298_K_kJ_mol": {"ωB97M-V": -53.8, "PW6B95-D3(BJ)": -55.4, "PBE0-D3(BJ)": -55.9, "r²SCAN-D4": -55.4, "range": "2.1 kJ/mol, 4% of their mean size", "signs": "agree"}, "entropy_at_298_K_J_mol_K": -116.3, "parting": ["Sc–Br 2.43 Å, order 1.09"], "forming": ["C–Br 3.69 Å, order 0.00"], "other_bonds_between_the_two": ["Sc–C 2.52 Å, order 0.44"], "charge_on_the_first_reactants_atoms_e": -0.24, "spin_on_them": 0.17}]}], "rates": {"°C": [100, 200, 300, 400], "log10_rate_constant_cm3_per_molecule_and_s": {"ωB97M-V": [-25.4, -22.0, -19.9, -18.6], "PW6B95-D3(BJ)": [-27.3, -23.5, -21.0, -19.3], "PBE0-D3(BJ)": [-28.1, -24.1, -21.5, -19.7], "r²SCAN-D4": [-33.6, -28.5, -25.1, -22.8], "CCSD(T)": [-31.1, -26.5, -23.5, -21.4], "range": [8.2, 6.5, 5.2, 4.2]}, "ωB97M-V_log10_chance_per_collision": [-16.1, -12.8, -10.8, -9.5], "ωB97M-V_limited_at_300_°C_by": "the products' parting, so this is only a ceiling, and the need to line up can make the real rate far lower", "ωB97M-V_tunnelling_factor_at_the_highest_saddle": [1.0, 1.0, 1.0, 1.0]}, "run_times": ["search over shapes, conformers and spins, with the learned potential OrbMol-v2, 4 runs (3 to 5 atoms): 13 to 17 s each on 4 vCPUs (AMD EPYC, Intel Xeon).", "ωB97X-D3(BJ) relaxations and vibrations, and single points in four functionals, in PySCF (4 atoms): 132 s on 8 vCPUs (AMD EPYC).", "ωB97X-D3(BJ) relaxations and vibrations, and single points in four functionals, in PySCF, 2 runs (4 to 5 atoms): 17 to 45 s each on 4 vCPUs (AMD EPYC).", "ωB97X-D3(BJ) relaxations and vibrations, and single points in four functionals, in PySCF (3 atoms): 122 s on 16 vCPUs (AMD EPYC).", "search for a reaction's path, with the learned potential OrbMol-v2, 2 runs (8 atoms): 126 to 201 s each on 16 vCPUs (AMD EPYC).", "ωB97X-D3(BJ) saddle search and vibrations, and single points in four functionals, in PySCF (8 atoms): 3,389 s on 8 vCPUs (AMD EPYC).", "ωB97X-D3(BJ) relaxation of a complex, its vibrations, and single points in four functionals, in PySCF (8 atoms): 594 s on 8 vCPUs (AMD EPYC).", "CCSD(T) in a triple-zeta basis, and MP2 in that and a quadruple-zeta one, in PySCF (8 atoms): 6,992 s on 32 vCPUs (Intel Xeon).", "CCSD(T) in a triple-zeta basis, and MP2 in that and a quadruple-zeta one, in PySCF, 2 runs (3 to 4 atoms): 346 to 535 s each on 8 vCPUs (AMD EPYC).", "CCSD(T) in a triple-zeta basis, and MP2 in that and a quadruple-zeta one, in PySCF, 2 runs (4 to 5 atoms): 11 to 26 s each on 4 vCPUs (AMD EPYC)."]}